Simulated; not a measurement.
{"formula": "Na3Eu3GaSb4", "space_group": "P6_3mc", "property": "Bader charges", "method": {"name": "r²SCAN+rVV10, with Bader's analysis of the density", "program": "our DFT code", "known_error": "In our tests on over 100 crystals, our DFT code's and VASP's mean charges of an element differed by 0.01 e in the median, and by about 0.3 e at most, in perchlorates, where our DFT code's match a calculation with all the electrons."}, "notes": ["A Bader charge is not an oxidation state: in a salt it's usually smaller, and in an alloy it also counts how the atoms share the space.", "Our own script averages the atoms' charges, and gives any maximum of the density on a bond between two like atoms of a non-metal or metalloid to those atoms.", "Electrons between the atoms, as in an electride, count as an atom's unless the density has a maximum there.", "The values leave out spin–orbit coupling.", "The remaining notes are on the crystal's structure and ground state.", "r²SCAN can make the volume of a compound of divalent Eu 5% too small."], "caution": "The crystal's structure or ground state is in some doubt; see the notes after the results.", "structure": {"cell": {"a": 10.084, "c": 7.681}, "sites": [["Na", "6c", 0.1402, 0.8598, 0], ["Eu", "6c", 0.484, 0.516, 0.3184], ["Ga", "2b", "1/3", "2/3", 0.6887], ["Sb", "2b", "1/3", "2/3", 0.0516], ["Sb", "6c", 0.1869, 0.8131, 0.5887]], "relaxed_in": "r²SCAN+rVV10", "starting_structure": "a guess, made by putting other elements into another crystal's structure, and relaxing or resizing it with learned potentials"}, "values": {"mean_charges_e": {"Na": 0.8, "Eu": 1.28, "Ga": 0.15, "Sb": -1.6}, "mean_basin_volumes_Å3": {"Na": 11.4, "Eu": 23.2, "Ga": 18.6, "Sb": 53.3}}, "ground_state": {"method": "r²SCAN+rVV10", "program": "our DFT code", "energy_above_hull_meV_per_atom": 0, "magnetic_order": "ferromagnetic"}, "notes_on_the_results": {"notes": ["The remaining notes are on the crystal's structure and ground state.", "r²SCAN puts europium's filled 4f states too high, which often closes a gap, and then makes its magnetic order unreliable. In that functional the crystal's electrons nearly fill whole bands, so the real one may well be a semiconductor.", "Spin–orbit coupling takes the ground state's density of states at the Fermi level from 0.10 to 0.47 per eV per atom.", "r²SCAN+rVV10 can choose the wrong magnetic order in a metal."]}, "run_times": {"this_property": ["Our DFT code, r²SCAN+rVV10 single point with Bader charges (22 atoms, 175 k-points, spin-polarised): 3.9 min on 16 vCPUs (Intel Xeon)."]}}